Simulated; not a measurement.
{"title": "Electromigration barriers: the Pt interstitial in Pt2Al3", "crystal": {"formula": "Pt2Al3", "structure": "space group P-3m1", "space group": "P-3m1 (164)", "r²SCAN conventional cell's edges in Å, and its angles": [4.212, 4.212, 5.192, 90.0, 90.0, 120.0]}, "method": "Plane-wave PAW DFT in our DFT code, in a periodic cell of 135 sites, at the perfect crystal's lattice at 0 K, with no spin–orbit coupling or zero-point energy. The learned potential PET-MAD proposed the starting structures, and gives none of the values. Structures and vibrations are r²SCAN's, without spin, with 0.25 eV of Gaussian smearing and k-points about 0.25 Å⁻¹ apart. Energies are single points on an interpolated mesh that is three times as fine, extrapolated from 0.15 eV of smearing to none, each with a search for lower electronic and magnetic states at 0.40 Å⁻¹. PBEsol and RPBE take those structures, scaled to their own volumes of the crystal. The smooth cutoff's middle is 570 eV in r²SCAN and 360 eV in the others. Each energy is corrected to zero pressure, by r²SCAN's stress and bulk modulus.", "lab_check": "This method missed its lab check. The main method differed from the measured values of 12 energies of vacancies' formation and migration by 12% on average; 5 elements' activation energies of self-diffusion by 3% on average; 5 elements' diffusion coefficients at high temperatures by a factor of 6.9 on average (all too low); 7 tracers' activation energies in compounds by 27% on average (5 too high); and 4 tracers' diffusion coefficients in compounds by a factor of 110 on average (all too low). Those are in Al, Co, Cu, Mo, MoSi2, Ni2Si, Ni3Al, NiAl, TiAl and W, and we found no firm value for Ru, Rh or Ir. Only the compounds' tracers were outside our limits. Compounds were taken as exactly stoichiometric, though a slight excess of one element can move their energies by more than these misses.", "our_tests": "In r²SCAN, in five or six crystals of high symmetry, cells of over twice the size moved 24 single defects' formation energies by 2% on average (0.13 eV at most), and 10 vacancies' barriers by 2% (0.08 eV). One of those cells' 9 searches for an interstitial missed its lowest form, by 0.2 eV. Denser k-points moved such energies by under 1% on average, and prefactors by up to threefold. A second search, on another potential, repeated 20 of 20 defects' barriers, and VASP's single points differed on 13 by under 1% on average (0.04 eV at most). A search can still miss a lower form or route. ", "about": "As this defect travels it carries 1 Pt atom with it. A migration barrier is the highest saddle of the lowest route found on which the defect advances without end, over the lowest form that has the same atoms, which needn't lie on that route. How much it carries depends on its number too, so the activation energy adds its formation energy, with atoms taken from or given to the bulk. That is an effective energy at 300 °C, with the chemical potentials that the bulk's single defects set at the exact composition. Rates are from classical harmonic transition-state theory, with the forms in equilibrium with each other, and are poor for barriers under about 0.15 eV. All methods use r²SCAN's vibrations of all the free atoms, in which any mode under 1.0 THz counts as that, but for a saddle's unstable one. Diffusion is that of a walk on the listed hops. A hop with no prefactor of its own takes that of r²SCAN's limiting one, and a form with no vibrations of its own takes the entropy of r²SCAN's lowest. The walk's count of parallel paths can be threefold off. The temperatures stand for a working chip, an accelerated test and the hottest step in making its wiring, at zero pressure. The current's force isn't calculated here. Lengths are in Å, volumes in Å³, charges in e and moments in μB. Directions have three indices. Bader charges are rough, and are left out where the program found their basins unstable.", "search": {"about": "The potential tried the extra atom's hops, alone and in exchange with a neighbour. The defect could have at most two further misplaced atoms or empty sites, within about 5 Å. It sought no saddle over 7 eV. r²SCAN screened the likely hops by single points, and refined the lowest routes by climbing-image elastic bands.", "on the potential": {"forms": 5, "elastic bands": 41}, "in r²SCAN": {"single points": 9, "relaxations": 3, "elastic bands": 3}}, "effective formation energy of its lowest form, eV": {"r²SCAN": 1.48, "PBEsol": 1.21, "RPBE": 1.37, "spread": "0.27 eV, or 20% of their mean size"}, "supercell": [[12.636, 0.0, 0.0], [-6.318, 10.9431, 0.0], [0.0, 0.0, 15.5747]], "perfect crystal, in r²SCAN": {"Al": {"mean Bader charge": 2.13, "mean Bader volume": 5.7}, "Pt": {"mean Bader charge": -3.2, "mean Bader volume": 31.3}}, "forms, with energies over each method's lowest": [{"form": 1, "energy, eV": {"r²SCAN": 0.0, "PBEsol": 0.0, "RPBE": 0.0}, "in r²SCAN": {"parts": [{"part": "Pt interstitial", "neighbours": {"Al": "6 at 2.65, 2 at 2.74", "Pt": "6 at 2.98"}, "Bader charge": -1.67, "Bader volume": 21.7}], "structure": {"elements, in order": "Al81Pt55", "positions": [[-0.0026, -0.0036, -0.0056], [-0.0064, 2.4356, 3.3656], [2.0196, 1.2657, 1.808], [-0.0028, 0.0033, 5.197], [-0.0016, 2.4327, 8.554], [2.0926, 1.2236, 7.03], [-0.0003, 0.0, 10.383], [-0.0077, 2.4362, 13.7348], [2.1053, 1.2162, 12.2087], [-2.1059, 3.6477, -0.0231], [-2.1061, 6.0725, 3.3657], [0.0004, 4.864, 1.834], [-2.1062, 3.6475, 5.1648], [-2.106, 6.0776, 8.5541], [0.0084, 4.8684, 7.0245], [-2.106, 3.6476, 10.3879], [-2.106, 6.0706, 13.7348], [-0.0002, 4.8634, 12.2104], [-4.2163, 7.295, -0.0056], [-4.2981, 9.6775, 3.3836], [-2.106, 8.412, 1.8081], [-4.2104, 7.2913, 5.1971], [-4.2128, 9.7267, 8.5576], [-2.106, 8.4956, 7.03], [-4.2122, 7.2951, 10.3831], [-4.2254, 9.7194, 13.7364], [-2.106, 8.5104, 12.2088], [4.2121, 0.0001, -0.1422], [4.2118, 2.5318, 3.3837], [6.4045, 1.2658, 1.808], [4.2119, 0.0001, 5.3348], [4.212, 2.4326, 8.5577], [6.3312, 1.2235, 7.0301], [4.212, 0.0, 10.3831], [4.2121, 2.4471, 13.7363], [6.3188, 1.2162, 12.2087], [2.1076, 3.6518, -0.0055], [2.1053, 6.0792, 3.3573], [4.2121, 4.8711, 1.8257], [2.1016, 3.6486, 5.1972], [2.1062, 6.0796, 8.5557], [4.212, 4.8727, 7.0315], [2.1059, 3.6479, 10.3831], [2.0977, 6.0746, 13.7416], [4.2121, 4.8653, 12.2121], [0.0044, 7.2949, -0.0055], [0.0861, 9.6772, 3.3836], [2.1121, 8.5078, 1.8257], [-0.0017, 7.2913, 5.1971], [0.0007, 9.7267, 8.5576], [2.1138, 8.5068, 7.0314], [0.0002, 7.2951, 10.3831], [0.0135, 9.7194, 13.7364], [2.1076, 8.5104, 12.212], [8.4268, -0.0036, -0.0056], [8.4305, 2.4356, 3.3656], [10.5301, 1.215, 1.834], [8.4268, 0.0032, 5.197], [8.4255, 2.4326, 8.554], [10.5299, 1.2063, 7.0243], [8.4243, 0.0, 10.3831], [8.4319, 2.4362, 13.7348], [10.5301, 1.2162, 12.2104], [6.3165, 3.6518, -0.0056], [6.3187, 6.0793, 3.3574], [8.4236, 4.864, 1.834], [6.3222, 3.6486, 5.1971], [6.3178, 6.0796, 8.5557], [8.4155, 4.8683, 7.0245], [6.3182, 3.6479, 10.3831], [6.3265, 6.0746, 13.7416], [8.4243, 4.8634, 12.2104], [4.212, 7.2953, 0.0269], [4.212, 9.7277, 3.3573], [6.3121, 8.5079, 1.8256], [4.212, 7.2955, 5.2145], [4.212, 9.7269, 8.5556], [6.3102, 8.5068, 7.0314], [4.212, 7.2954, 10.3783], [4.212, 9.737, 13.7415], [6.3165, 8.5104, 12.212], [-0.0138, 2.4397, 0.8592], [2.1109, 1.213, 4.3185], [-0.006, 2.4353, 6.0612], [2.1059, 1.2159, 9.5194], [-0.0006, 2.4321, 11.2428], [2.1027, 1.2179, 14.7074], [-2.106, 6.0637, 0.8592], [-0.0028, 4.8623, 4.3345], [-2.1061, 6.0721, 6.0615], [0.0, 4.8635, 9.5144], [-2.106, 6.0788, 11.2428], [-0.0033, 4.8617, 14.7086], [-4.2066, 9.7303, 0.8734], [-2.1061, 8.5173, 4.3184], [-4.2156, 9.7252, 6.0588], [-2.106, 8.5111, 9.5195], [-4.2121, 9.7271, 11.2469], [-2.1059, 8.5074, 14.7075], [4.212, 2.4262, 0.8733], [6.3129, 1.213, 4.3184], [4.2119, 2.436, 6.0589], [6.3182, 1.2159, 9.5195], [4.212, 2.4319, 11.2469], [6.3215, 1.2179, 14.7075], [2.1085, 6.081, 0.8568], [4.212, 4.8797, 4.3323], [2.1093, 6.0814, 6.0575], [4.212, 4.8643, 9.5234], [2.1061, 6.0795, 11.2517], [4.2121, 4.8705, 14.7048], [-0.0051, 9.7301, 0.8733], [2.1197, 8.5033, 4.3322], [0.0035, 9.7252, 6.0589], [2.1067, 8.511, 9.5233], [0.0001, 9.727, 11.2468], [2.1124, 8.5076, 14.7046], [8.4379, 2.4396, 0.8592], [10.53, 1.2188, 4.3345], [8.4295, 2.435, 6.061], [10.53, 1.216, 9.5142], [8.4246, 2.4321, 11.2428], [10.5301, 1.2197, 14.7086], [6.3156, 6.0811, 0.8568], [8.4266, 4.8622, 4.3345], [6.3147, 6.0814, 6.0576], [8.4241, 4.8634, 9.5143], [6.318, 6.0795, 11.2517], [8.4273, 4.8617, 14.7086], [4.2121, 9.7242, 0.8568], [6.3043, 8.5033, 4.3322], [4.212, 9.7234, 6.0574], [6.3174, 8.5109, 9.5233], [4.212, 9.7271, 11.2517], [6.3116, 8.5076, 14.7046], [4.2125, 0.0011, 2.5966]]}}}, {"form": 2, "energy, eV": {"r²SCAN": 2.04, "PBEsol": 1.91, "RPBE": 1.78}, "in r²SCAN": {"parts": [{"part": "Pt on Al's site", "site's multiplicity and symmetry": "2, 3m."}, {"part": "Al interstitial", "neighbours": {"Pt": "1 at 2.48, 3 at 2.81, 2 at 3.06, 1 at 3.24", "Al": "1 at 2.67, 4 at 2.69, 1 at 2.81, 1 at 2.91"}}], "the parts' distances from each other, from an antisite's lattice site": [2.6]}}, {"form": 3, "energy, eV": {"r²SCAN": 2.6, "PBEsol": 2.52, "RPBE": 2.31}, "in r²SCAN": {"parts": [{"part": "Pt on Al's site", "site's multiplicity and symmetry": "1, -3m."}, {"part": "Al interstitial", "neighbours": {"Pt": "1 at 2.66, 1 at 2.77, 1 at 2.83, 1 at 2.93, 1 at 2.96, 1 at 3.04", "Al": "1 at 2.69, 1 at 2.71, 3 at 2.72, 1 at 2.74, 1 at 2.86, 1 at 2.92"}}], "the parts' distances from each other, from an antisite's lattice site": [4.87]}}], "hops, with energies likewise": [{"hop": 1, "from form": 2, "to form": 1, "moves": ["Pt goes 2.56 Å, from Al's site to off the sites", "Al goes 2.56 Å, from off the sites to Al's site"], "saddle, eV": {"r²SCAN": 2.31, "PBEsol": 2.19, "RPBE": 1.97}, "r²SCAN Vineyard prefactor from form 1, THz": 1.8}, {"hop": 2, "from form": 3, "to form": 1, "moves": ["Pt goes 3.01 Å along about ⟨001⟩, from Al's site to off the sites", "Al goes 2.75 Å along about ⟨211⟩, from Al's site to Al's site", "Al goes 2.48 Å along about ⟨2-21⟩, from off the sites to Al's site"], "saddle, eV": {"r²SCAN": 3.25, "PBEsol": 3.05, "RPBE": 2.79}, "r²SCAN Vineyard prefactor from form 1, THz": 2.7}, {"hop": 3, "from form": 3, "to form": 3, "moves": ["Al goes 2.1 Å along about ⟨001⟩, from off the sites to Al's site", "Al goes 2.1 Å along about ⟨001⟩, from Al's site to off the sites"], "saddle, eV": {"r²SCAN": 3.29, "PBEsol": 3.12, "RPBE": 2.87}, "r²SCAN Vineyard prefactor from form 1, THz": 4.1}], "directions": {"in the basal plane": {"the hops in one period of r²SCAN's route, each in some orientation and sense": [1, 1], "limiting hop": {"r²SCAN": 1, "PBEsol": 1, "RPBE": 1}, "migration barrier, eV": {"r²SCAN": 2.31, "PBEsol": 2.19, "RPBE": 1.97, "spread": "0.33 eV, or 16% of their mean size"}, "activation energy, with its formation, eV": {"r²SCAN": 3.79, "PBEsol": 3.4, "RPBE": 3.34, "spread": "0.45 eV, or 13% of their mean size"}, "r²SCAN migration volume": 6.2, "rates": {"r²SCAN unstable mode, i THz": 1.7, "r²SCAN Vineyard prefactor from form 1, in the fixed cell, THz": 1.8, "prefactor with thermal expansion, as used, THz": 17.0, "log10 of the passages over one such saddle each way, per second, over the number of defects in the lowest form": {"100 °C": {"r²SCAN": -17.9, "PBEsol": -16.3, "RPBE": -13.4, "spread": 4.5}, "300 °C": {"r²SCAN": -7.1, "PBEsol": -6.0, "RPBE": -4.1, "spread": 3.0}, "400 °C": {"r²SCAN": -4.0, "PBEsol": -3.2, "RPBE": -1.5, "spread": 2.5}}}, "log10 of the defect's own diffusion coefficient at 300 °C, in cm²/s": {"r²SCAN": -21.6, "PBEsol": -20.6, "RPBE": -18.7}, "limiting saddle, in r²SCAN": {"moving atoms": [{"element": "Pt", "off the straight line": 0.17, "neighbours": {"Al": "1 at 2.44, 1 at 2.48, 1 at 2.54, 1 at 2.60", "Pt": "1 at 2.64, 1 at 2.66, 1 at 2.69, 1 at 3.02"}, "Bader charge": -1.74, "Bader volume": 24.3}, {"element": "Al", "off the straight line": 0.1, "neighbours": {"Pt": "1 at 2.44, 1 at 2.55, 1 at 2.67, 1 at 2.80", "Al": "1 at 2.62, 1 at 2.64, 1 at 2.71, 1 at 2.87, 1 at 2.93, 1 at 3.13"}, "Bader charge": 1.86, "Bader volume": 7.1}], "structure": {"elements, in order": "Al81Pt55", "positions": [[-0.0052, 0.0411, 0.0436], [2.1123, 1.0428, 1.7983], [0.0004, 0.0146, 5.1526], [-0.0007, 2.4298, 8.5286], [2.095, 1.1613, 7.0286], [-0.0011, -0.0009, 10.3728], [-0.0069, 2.424, 13.7108], [2.111, 1.2125, 12.1989], [-2.1111, 3.664, -0.03], [-2.1227, 6.0743, 3.3618], [-0.1182, 4.99, 1.765], [-2.0703, 3.6126, 5.0818], [-2.114, 6.0711, 8.544], [-0.0403, 4.8691, 7.0169], [-2.1085, 3.6458, 10.3787], [-2.1111, 6.0905, 13.7205], [-0.0016, 4.8782, 12.1834], [-4.24, 7.2886, -0.0322], [-4.2001, 9.6887, 3.382], [-2.1006, 8.5115, 1.8281], [-4.208, 7.2845, 5.1815], [-4.2101, 9.7119, 8.5502], [-2.1113, 8.488, 7.0175], [-4.2164, 7.2948, 10.389], [-4.2213, 9.7308, 13.7308], [-2.1114, 8.5114, 12.2081], [4.212, -0.0047, -0.0299], [4.3233, 2.4176, 3.3581], [6.322, 1.2042, 1.8173], [4.2476, -0.0354, 5.2284], [4.2185, 2.4287, 8.5708], [6.3304, 1.2118, 7.0446], [4.2079, -0.0055, 10.3784], [4.2259, 2.4292, 13.7343], [6.3181, 1.2155, 12.2144], [2.135, 3.6818, -0.1376], [2.1244, 6.158, 3.3531], [4.2108, 4.8755, 1.8106], [2.1203, 3.6439, 5.5713], [2.1058, 6.073, 8.5603], [4.2637, 4.8762, 7.0419], [2.1077, 3.6471, 10.3722], [2.105, 6.1124, 13.7212], [4.2128, 4.8641, 12.2077], [-0.0066, 7.3138, -0.0508], [0.0005, 9.724, 3.3571], [2.1019, 8.5324, 1.8203], [0.0068, 7.2678, 5.1956], [-0.005, 9.718, 8.5569], [2.1124, 8.5058, 7.0393], [-0.0026, 7.2927, 10.3821], [-0.01, 9.7259, 13.7388], [2.1057, 8.5195, 12.2079], [8.4275, 0.0079, 0.006], [8.3821, 2.4322, 3.3589], [10.5118, 1.2396, 1.8309], [8.374, -0.044, 5.2574], [8.4188, 2.4318, 8.5612], [10.532, 1.2112, 7.0282], [8.4261, -0.0015, 10.3766], [8.4211, 2.438, 13.7412], [10.5267, 1.2181, 12.2098], [6.3036, 3.6409, 0.0016], [6.2985, 6.0621, 3.3671], [8.4071, 4.8675, 1.8288], [6.3156, 3.6514, 5.2238], [6.3305, 6.0805, 8.5529], [8.4275, 4.8384, 7.0207], [6.3201, 3.6471, 10.3815], [6.3176, 6.0911, 13.7392], [8.4177, 4.8632, 12.2109], [4.2037, 7.308, -0.0062], [4.2089, 9.7268, 3.3642], [6.3065, 8.5028, 1.8399], [4.2186, 7.2811, 5.1987], [4.2119, 9.7233, 8.5542], [6.3122, 8.5113, 7.0203], [4.2151, 7.2998, 10.3799], [4.2155, 9.7388, 13.7411], [6.3133, 8.5152, 12.2157], [1.587, 3.3682, 2.9244], [0.0698, 2.6012, 0.6934], [2.3294, 1.2518, 4.3726], [-0.0066, 2.4319, 6.0402], [2.102, 1.2122, 9.5155], [-0.0002, 2.4323, 11.2364], [2.1292, 1.2014, 14.6851], [-2.1466, 6.1011, 0.8466], [0.0596, 4.8849, 4.2955], [-2.1036, 6.0493, 6.041], [-0.0037, 4.8571, 9.5081], [-2.1156, 6.0802, 11.23], [0.0009, 4.9196, 14.65], [-4.2159, 9.6876, 0.8563], [-2.0904, 8.4876, 4.3267], [-4.2203, 9.7114, 6.0529], [-2.1079, 8.5044, 9.5089], [-4.2157, 9.7213, 11.2377], [-2.1215, 8.5137, 14.7043], [4.1665, 2.4333, 0.8763], [6.3224, 1.2087, 4.3313], [4.2513, 2.4352, 6.102], [6.3196, 1.2045, 9.5344], [4.2132, 2.4299, 11.2447], [6.3179, 1.2181, 14.7099], [2.0989, 6.0878, 0.8577], [4.1483, 4.8241, 4.3006], [2.1291, 6.0862, 6.0811], [4.2182, 4.8682, 9.5264], [2.1116, 6.0833, 11.234], [4.2186, 4.8773, 14.697], [-0.0032, 9.7318, 0.8597], [2.099, 8.4974, 4.3313], [-0.0042, 9.7025, 6.0641], [2.1024, 8.5136, 9.5261], [-0.006, 9.7244, 11.2502], [2.1041, 8.5299, 14.6982], [8.4241, 2.4412, 0.8616], [10.3103, 1.1649, 4.4205], [8.4016, 2.4354, 6.0844], [10.5314, 1.2163, 9.5166], [8.4244, 2.431, 11.2485], [10.5243, 1.2201, 14.7086], [6.3016, 6.0738, 0.8663], [8.4252, 4.851, 4.3251], [6.3244, 6.0746, 6.0514], [8.4224, 4.8658, 9.5163], [6.318, 6.0836, 11.2481], [8.4135, 4.8674, 14.7035], [4.2063, 9.7292, 0.8599], [6.3166, 8.4893, 4.3324], [4.217, 9.6962, 6.0688], [6.3182, 8.5085, 9.5146], [4.2146, 9.7294, 11.246], [6.3108, 8.5274, 14.7143], [-0.0482, 1.567, 3.1464]]}}}, "along c": {"the hops in one period of r²SCAN's route, each in some orientation and sense": [3, 2, 2], "limiting hop": {"r²SCAN": 3, "PBEsol": 3, "RPBE": 3}, "migration barrier, eV": {"r²SCAN": 3.29, "PBEsol": 3.12, "RPBE": 2.87, "spread": "0.43 eV, or 14% of their mean size"}, "activation energy, with its formation, eV": {"r²SCAN": 4.78, "PBEsol": 4.34, "RPBE": 4.24, "spread": "0.54 eV, or 12% of their mean size"}, "r²SCAN migration volume": 7.7, "rates": {"r²SCAN unstable mode, i THz": 3.0, "r²SCAN Vineyard prefactor from form 1, in the fixed cell, THz": 4.1, "prefactor with thermal expansion, as used, THz": 70.0, "log10 of the passages over one such saddle each way, per second, over the number of defects in the lowest form": {"100 °C": {"r²SCAN": -30.6, "PBEsol": -28.3, "RPBE": -24.9, "spread": 5.7}, "300 °C": {"r²SCAN": -15.1, "PBEsol": -13.6, "RPBE": -11.4, "spread": 3.7}, "400 °C": {"r²SCAN": -10.8, "PBEsol": -9.5, "RPBE": -7.6, "spread": 3.2}}}, "log10 of the defect's own diffusion coefficient at 300 °C, in cm²/s": {"r²SCAN": -29.3, "PBEsol": -27.6, "RPBE": -25.4}, "limiting saddle, in r²SCAN": {"moving atoms": [{"element": "Al", "off the straight line": 0.05, "neighbours": {"Pt": "1 at 2.40, 1 at 2.43, 1 at 2.44", "Al": "1 at 2.63, 1 at 2.71, 2 at 2.72"}, "Bader charge": 1.99, "Bader volume": 6.4}, {"element": "Al", "off the straight line": 0.03, "neighbours": {"Pt": "2 at 2.44, 1 at 2.46", "Al": "1 at 2.64, 2 at 2.67, 1 at 2.73"}, "Bader charge": 1.97, "Bader volume": 6.5}], "structure": {"elements, in order": "Al81Pt55", "positions": [[-0.0326, 2.5013, 3.3869], [4.2486, 0.0487, 1.3169], [0.0013, 0.0005, 5.1775], [-0.0006, 2.4298, 8.5581], [2.1015, 1.2144, 7.0151], [-0.0002, -0.0003, 10.3772], [0.0088, 2.369, 13.7762], [2.1045, 1.245, 12.1812], [-2.1205, 3.6658, -0.0779], [-2.1108, 6.037, 3.3838], [0.0012, 4.914, 1.8509], [-2.1045, 3.6473, 5.226], [-2.1076, 6.0777, 8.5598], [0.0039, 4.8604, 7.0356], [-2.1066, 3.6445, 10.3831], [-2.096, 6.0788, 13.7258], [0.0025, 4.8488, 12.2143], [-4.2045, 7.2801, -0.028], [-4.1825, 9.6883, 3.3919], [-2.0676, 8.3442, 1.8744], [-4.2123, 7.2939, 5.2004], [-4.2163, 9.7276, 8.5545], [-2.11, 8.5123, 7.035], [-4.2163, 7.2985, 10.381], [-4.4842, 9.7402, 13.7709], [-2.1272, 8.4978, 12.1919], [4.2058, -0.0427, -1.4079], [4.1856, 2.4407, 3.3705], [6.4836, 1.3194, 1.8676], [4.2115, 0.0007, 5.2054], [4.2093, 2.4323, 8.5397], [6.3212, 1.2196, 7.0224], [4.2094, 0.0016, 10.3659], [4.1941, 2.5899, 13.7136], [6.3296, 1.2245, 12.1889], [2.1166, 3.6571, 0.0206], [2.11, 6.079, 3.3699], [4.22, 4.8704, 1.8414], [2.1051, 3.6452, 5.1952], [2.1061, 6.078, 8.5503], [4.2149, 4.8639, 7.0148], [2.1072, 3.6492, 10.3722], [2.0977, 6.0749, 13.7368], [4.2136, 4.9055, 12.1943], [0.0023, 7.2976, -0.0187], [0.0114, 9.7245, 3.3918], [2.0723, 8.4968, 1.8537], [0.0028, 7.2951, 5.2248], [0.0033, 9.7276, 8.5524], [2.1128, 8.5135, 7.0246], [0.0016, 7.2946, 10.3969], [0.1515, 9.6207, 13.7008], [2.1622, 8.4913, 12.197], [8.3996, 0.0057, -0.012], [8.4958, 2.4483, 3.3651], [10.6245, 1.1548, 1.7909], [8.4288, 0.0035, 5.1957], [8.4292, 2.4304, 8.5506], [10.5344, 1.2117, 7.0207], [8.4271, -0.0008, 10.3785], [8.4322, 2.4099, 13.7388], [10.5246, 1.2194, 12.2096], [6.3233, 3.6429, -0.0051], [6.3219, 6.1073, 3.3468], [8.4179, 4.8712, 1.828], [6.3209, 3.6489, 5.1709], [6.3227, 6.0824, 8.5387], [8.4218, 4.8632, 7.0243], [6.32, 3.6479, 10.3639], [6.3167, 6.0824, 13.7383], [8.421, 4.8591, 12.2104], [4.1984, 7.2691, 0.0558], [4.1786, 9.7077, 3.3684], [6.3283, 8.6264, 1.7858], [4.2158, 7.2981, 5.1914], [4.2149, 9.7316, 8.5476], [6.3191, 8.5157, 7.0099], [4.2147, 7.2949, 10.349], [4.2575, 9.7593, 13.7674], [6.2789, 8.4693, 12.1902], [1.8268, 1.1851, 1.8088], [-0.0331, 2.6137, 0.8771], [2.0919, 1.2107, 4.3014], [0.0, 2.4306, 6.0624], [2.107, 1.2138, 9.5133], [0.0016, 2.428, 11.259], [2.191, 1.2238, 14.6716], [-2.1, 6.0686, 0.8528], [-0.0013, 4.8826, 4.3548], [-2.1085, 6.0757, 6.0763], [0.0017, 4.8628, 9.5248], [-2.1101, 6.0753, 11.2368], [0.0055, 4.8809, 14.6871], [-4.0137, 9.6505, 0.8995], [-2.0894, 8.4924, 4.3584], [-4.211, 9.7294, 6.0561], [-2.1105, 8.5163, 9.5234], [-4.2261, 9.7338, 11.2689], [-2.0738, 8.5075, 14.6651], [4.2322, 2.44, 0.8907], [6.3267, 1.2188, 4.3347], [4.2096, 2.428, 6.0459], [6.3157, 1.2163, 9.5118], [4.2188, 2.4454, 11.2298], [6.2717, 1.1872, 14.6835], [2.0946, 6.0816, 0.8703], [4.2118, 4.8675, 4.3291], [2.1107, 6.0766, 6.0633], [4.2151, 4.8648, 9.5023], [2.1129, 6.0796, 11.2378], [4.2141, 4.8742, 14.7175], [-0.0176, 9.7358, 0.891], [2.0934, 8.5044, 4.3506], [-0.0009, 9.7338, 6.0683], [2.1105, 8.5099, 9.5094], [0.0074, 9.7265, 11.2299], [2.1117, 8.4922, 14.7051], [8.4439, 2.4445, 0.8541], [10.5406, 1.2147, 4.309], [8.4293, 2.4329, 6.058], [10.5321, 1.2147, 9.5206], [8.4186, 2.4325, 11.2409], [10.4995, 1.226, 14.6899], [6.3226, 6.0748, 0.8712], [8.4292, 4.8626, 4.3265], [6.3211, 6.0817, 6.0429], [8.4223, 4.8629, 9.5168], [6.3163, 6.0709, 11.2322], [8.4165, 4.8606, 14.6997], [4.075, 9.6561, 0.883], [6.3213, 8.5208, 4.2991], [4.2167, 9.7297, 6.0497], [6.318, 8.5122, 9.5073], [4.2172, 9.7265, 11.2487], [6.2755, 8.4383, 14.6988], [0.0319, -0.0078, 0.3226]]}}}}, "for reference, copper's vacancy, calculated alike": {"migration barrier, eV": {"r²SCAN": 0.81, "PBEsol": 0.82, "RPBE": 0.69}, "activation energy, with its formation, eV": {"r²SCAN": 1.96, "PBEsol": 2.07, "RPBE": 1.68}}, "run_times": ["r²SCAN relaxation of the crystal, and its stresses in each functional, in our DFT code (5 atoms): 61 s on 16 vCPUs (AMD EPYC).", "r²SCAN relaxation in our DFT code (135 atoms): 9 s on one H200.", "r²SCAN single point, with a search for lower electronic states, in our DFT code (135 atoms): 25 s on one H200.", "PBEsol single point, with a search for lower electronic states, in our DFT code (135 atoms): 12 s on one H200.", "RPBE single point, with a search for lower electronic states, in our DFT code (135 atoms): 14 s on one H200.", "r²SCAN vibrations in our DFT code, 2 runs (135 atoms): 17 to 21 s each on one H200.", "search for forms and paths on a learned potential (136 atoms): 678 s on 16 vCPUs (AMD EPYC).", "r²SCAN single points on proposed structures in our DFT code, 2 runs (136 atoms): 192 to 324 s each on 16 vCPUs (AMD EPYC).", "r²SCAN relaxation in our DFT code, 3 runs (136 atoms): 78 to 128 s each on 16 vCPUs (AMD EPYC).", "r²SCAN climbing-image elastic band in our DFT code, 3 runs (136 atoms): 1,198 to 3,443 s each on 16 vCPUs (AMD EPYC, Intel Xeon).", "r²SCAN single point, with a search for lower electronic states, in our DFT code (136 atoms): 1,377 s on 16 vCPUs (Intel Xeon).", "PBEsol single point, with a search for lower electronic states, in our DFT code (136 atoms): 703 s on 16 vCPUs (Intel Xeon).", "RPBE single point, with a search for lower electronic states, in our DFT code (136 atoms): 503 s on 16 vCPUs (Intel Xeon).", "r²SCAN single point, with a search for lower electronic states, in our DFT code, 5 runs (136 atoms): 25 to 28 s each on one H100.", "PBEsol single point, with a search for lower electronic states, in our DFT code, 5 runs (136 atoms): 14 to 20 s each on one H100.", "RPBE single point, with a search for lower electronic states, in our DFT code, 5 runs (136 atoms): 15 to 21 s each on one H100.", "r²SCAN vibrations, for some of the atoms, in our DFT code, 7 runs (136 atoms): 4,581 to 10,514 s each on 16 vCPUs (AMD EPYC, Intel Xeon, Intel Xeon 6975P-C).", "r²SCAN vibrations, for some of the atoms, in our DFT code, 22 runs (136 atoms): 225 to 266 s each on one H100."]}